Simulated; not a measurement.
{"series": "Zn clusters on Ta(110)", "what_changes": "the number of atoms", "about": "These values are gathered from the members' own records, and the series may have further members that aren't given here. A pair of members is compared in the methods that have both. The methods disagree on it if two put it in opposite orders, each by more than any stated margin, and it's otherwise too close to tell if one is within that margin. Signs are counted likewise. A percentage is null where the mean size is within the margin. Agreement between methods doesn't show that they're right.", "quantities": [{"quantity": "heaped less flat, for the whole cluster (positive if flat is lower), in eV", "methods_and_checks": ["Slab DFT in our DFT code, on the lowest flat and heaped clusters that a search with learned potentials and DFT found. Each semilocal method relaxed those, and any hybrid's or VASP's values are single points. A positive binding is a gain. One that breaks or much stretches a bond of the slab counts as reacted, and is used only where no other was found, or where most clusters react. A cluster is heaped if an atom sits on top of others, or stands over 1.2 Å above one and clearly further from the slab, so an upright one counts. Any other is called flat, and can be tilted, puckered or even three-dimensional. Either may be a saddle. This method missed our own marks against measurements. In r²SCAN+rVV10, dimers' binding on metals had a median error of 47% (0.09 eV; always guessing the measured median gives 34%), too strong in 6 of 14, with the right sign in 10 of 11 changes over 0.1 eV. Lone atoms' binding, nearly all on metals, had a median error of 26% (0.53 eV; always guessing the measured median gives 15%), too strong in 21 of 26, with the right sign in 48 of 62 changes over 0.1 eV. Whether the flat cluster of six is the lower gave the observed wetting in 50 of 59 pairs, and wrongly said 'wets' in 9 and 'does not wet' in 0, while guessing that metals alone are wetted gets 50. No nitride, silica or passivated face was among these. The search can miss a form's lowest cluster, and the slab, its mesh or a sheet's cell can be too small. A search of twice the effort from another seed, on 25 random pairs whose surface mostly stays intact, ended over 0.1 eV lower for 8 of 129 structures and as much higher for 1 (by at most 1.2 eV, or 11% of that one's binding against free atoms). It found 6 forms that the first hadn't, and missed 3. With a denser mesh (and a metal one layer thicker) or a wider sheet, the binding per atom of 12 clusters of four against free atoms moved by at most 0.09 eV (2%). Heaped less flat moved by at most 0.11 eV (10% of its mean size), but for one case whose new search missed the lowest heap, by 2.0 eV."], "members": [{"member": "2 atoms", "r²SCAN+rVV10": 1.38, "RPBE": 0.83, "PBEsol": 1.29}, {"member": "4 atoms", "r²SCAN+rVV10": 1.07, "RPBE": 0.76, "PBEsol": 0.92}, {"member": "5 atoms", "r²SCAN+rVV10": 0.67, "RPBE": 0.42, "PBEsol": 0.58}], "agreement": {"margin": 0.05, "all methods": {"on_each_member's_sign": {"agree": 3, "disagree": 0}, "on_each_pair's_order": {"agree": 3, "disagree": 0}}, "RPBE against r²SCAN+rVV10": {"on_each_member's_sign": {"agree": 3, "disagree": 0}, "on_each_pair's_order": {"agree": 3, "disagree": 0}, "mean_difference": -0.37, "mean_absolute_difference_as_percent_of_the_mean_size": 35.6, "mean_absolute_difference_in_changes_between_members_as_percent_of_their_mean_size": 42.3}, "PBEsol against r²SCAN+rVV10": {"on_each_member's_sign": {"agree": 3, "disagree": 0}, "on_each_pair's_order": {"agree": 3, "disagree": 0}, "mean_difference": -0.11, "mean_absolute_difference_as_percent_of_the_mean_size": 10.6, "mean_absolute_difference_in_changes_between_members_as_percent_of_their_mean_size": 8.5}}}, {"quantity": "binding of the last atom, against a lone adatom, in eV", "methods_and_checks": ["Slab DFT in our DFT code, on the lowest flat and heaped clusters that a search with learned potentials and DFT found. Each semilocal method relaxed those, and any hybrid's or VASP's values are single points. A positive binding is a gain. One that breaks or much stretches a bond of the slab counts as reacted, and is used only where no other was found, or where most clusters react. A cluster is heaped if an atom sits on top of others, or stands over 1.2 Å above one and clearly further from the slab, so an upright one counts. Any other is called flat, and can be tilted, puckered or even three-dimensional. Either may be a saddle. This method missed our own marks against measurements. In r²SCAN+rVV10, dimers' binding on metals had a median error of 47% (0.09 eV; always guessing the measured median gives 34%), too strong in 6 of 14, with the right sign in 10 of 11 changes over 0.1 eV. Lone atoms' binding, nearly all on metals, had a median error of 26% (0.53 eV; always guessing the measured median gives 15%), too strong in 21 of 26, with the right sign in 48 of 62 changes over 0.1 eV. Whether the flat cluster of six is the lower gave the observed wetting in 50 of 59 pairs, and wrongly said 'wets' in 9 and 'does not wet' in 0, while guessing that metals alone are wetted gets 50. No nitride, silica or passivated face was among these. The search can miss a form's lowest cluster, and the slab, its mesh or a sheet's cell can be too small. A search of twice the effort from another seed, on 25 random pairs whose surface mostly stays intact, ended over 0.1 eV lower for 8 of 129 structures and as much higher for 1 (by at most 1.2 eV, or 11% of that one's binding against free atoms). It found 6 forms that the first hadn't, and missed 3. With a denser mesh (and a metal one layer thicker) or a wider sheet, the binding per atom of 12 clusters of four against free atoms moved by at most 0.09 eV (2%). Heaped less flat moved by at most 0.11 eV (10% of its mean size), but for one case whose new search missed the lowest heap, by 2.0 eV."], "members": [{"member": "2 atoms", "r²SCAN+rVV10": 0.07, "RPBE": -0.03, "PBEsol": 0.1}, {"member": "3 atoms", "r²SCAN+rVV10": 0.15, "RPBE": 0.04, "PBEsol": 0.16}, {"member": "4 atoms", "r²SCAN+rVV10": 0.14, "RPBE": 0.06, "PBEsol": 0.15}, {"member": "5 atoms", "r²SCAN+rVV10": 0.13, "RPBE": -0.03, "PBEsol": 0.19}, {"member": "6 atoms", "note": "Its own record lists doubts.", "r²SCAN+rVV10": 0.15, "RPBE": -0.03, "PBEsol": 0.2}], "agreement": {"margin": 0.05, "all methods": {"on_each_member's_sign": {"agree": 1, "disagree": 0, "too_close_to_tell": 4}, "on_each_pair's_order": {"agree": 1, "disagree": 0, "too_close_to_tell": 9}}, "RPBE against r²SCAN+rVV10": {"on_each_member's_sign": {"agree": 1, "disagree": 0, "too_close_to_tell": 4}, "on_each_pair's_order": {"agree": 2, "disagree": 0, "too_close_to_tell": 8}, "mean_difference": -0.126, "mean_absolute_difference_as_percent_of_the_mean_size": 98.4, "mean_absolute_difference_in_changes_between_members_as_percent_of_their_mean_size": null}, "PBEsol against r²SCAN+rVV10": {"on_each_member's_sign": {"agree": 5, "disagree": 0}, "on_each_pair's_order": {"agree": 3, "disagree": 0, "too_close_to_tell": 7}, "mean_difference": 0.032, "mean_absolute_difference_as_percent_of_the_mean_size": 25.0, "mean_absolute_difference_in_changes_between_members_as_percent_of_their_mean_size": null}}}, {"quantity": "energy per atom over the bulk metal, in eV", "methods_and_checks": ["Slab DFT in our DFT code, on the lowest flat and heaped clusters that a search with learned potentials and DFT found. Each semilocal method relaxed those, and any hybrid's or VASP's values are single points. A positive binding is a gain. One that breaks or much stretches a bond of the slab counts as reacted, and is used only where no other was found, or where most clusters react. A cluster is heaped if an atom sits on top of others, or stands over 1.2 Å above one and clearly further from the slab, so an upright one counts. Any other is called flat, and can be tilted, puckered or even three-dimensional. Either may be a saddle. This method missed our own marks against measurements. In r²SCAN+rVV10, dimers' binding on metals had a median error of 47% (0.09 eV; always guessing the measured median gives 34%), too strong in 6 of 14, with the right sign in 10 of 11 changes over 0.1 eV. Lone atoms' binding, nearly all on metals, had a median error of 26% (0.53 eV; always guessing the measured median gives 15%), too strong in 21 of 26, with the right sign in 48 of 62 changes over 0.1 eV. Whether the flat cluster of six is the lower gave the observed wetting in 50 of 59 pairs, and wrongly said 'wets' in 9 and 'does not wet' in 0, while guessing that metals alone are wetted gets 50. No nitride, silica or passivated face was among these. The search can miss a form's lowest cluster, and the slab, its mesh or a sheet's cell can be too small. A search of twice the effort from another seed, on 25 random pairs whose surface mostly stays intact, ended over 0.1 eV lower for 8 of 129 structures and as much higher for 1 (by at most 1.2 eV, or 11% of that one's binding against free atoms). It found 6 forms that the first hadn't, and missed 3. With a denser mesh (and a metal one layer thicker) or a wider sheet, the binding per atom of 12 clusters of four against free atoms moved by at most 0.09 eV (2%). Heaped less flat moved by at most 0.11 eV (10% of its mean size), but for one case whose new search missed the lowest heap, by 2.0 eV."], "members": [{"member": "2 atoms", "r²SCAN+rVV10": -0.32, "RPBE": -0.43, "PBEsol": -0.26}, {"member": "3 atoms", "r²SCAN+rVV10": -0.36, "RPBE": -0.44, "PBEsol": -0.3}, {"member": "4 atoms", "r²SCAN+rVV10": -0.38, "RPBE": -0.46, "PBEsol": -0.31}, {"member": "5 atoms", "r²SCAN+rVV10": -0.38, "RPBE": -0.45, "PBEsol": -0.33}, {"member": "6 atoms", "note": "Its own record lists doubts.", "r²SCAN+rVV10": -0.39, "RPBE": -0.44, "PBEsol": -0.34}], "agreement": {"margin": 0.04, "all methods": {"on_each_member's_sign": {"agree": 5, "disagree": 0}, "on_each_pair's_order": {"agree": 0, "disagree": 0, "too_close_to_tell": 10}}, "RPBE against r²SCAN+rVV10": {"on_each_member's_sign": {"agree": 5, "disagree": 0}, "on_each_pair's_order": {"agree": 0, "disagree": 0, "too_close_to_tell": 10}, "mean_difference": -0.078, "mean_absolute_difference_as_percent_of_the_mean_size": 21.3, "mean_absolute_difference_in_changes_between_members_as_percent_of_their_mean_size": null}, "PBEsol against r²SCAN+rVV10": {"on_each_member's_sign": {"agree": 5, "disagree": 0}, "on_each_pair's_order": {"agree": 3, "disagree": 0, "too_close_to_tell": 7}, "mean_difference": 0.058, "mean_absolute_difference_as_percent_of_the_mean_size": 15.8, "mean_absolute_difference_in_changes_between_members_as_percent_of_their_mean_size": null}}}]}